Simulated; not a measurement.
{"series": "Reactions of WH2(O)F2 in the gas: exchange at W–F", "what_changes": "the other molecule", "about": "These values are gathered from the members' own records, and the series may have further members that aren't given here. A pair of members is compared in the methods that have both. The methods disagree on it if two put it in opposite orders, each by more than any stated margin, and it's otherwise too close to tell if one is within that margin. Signs are counted likewise. A percentage is null where the mean size is within the margin. Agreement between methods doesn't show that they're right.", "quantities": [{"quantity": "the reaction's enthalpy at 298 K, in kJ/mol", "methods_and_checks": ["Single points in def2-TZVPD in PySCF, on ωB97X-D3(BJ) structures (or in a few cases ωB97X-V's) that the learned potential OrbMol-v2 proposed, with harmonic thermal terms. Each is one reaction of free molecules in the gas, which was listed by rule, and the pair may react faster in another way. Against measurements on small molecules, ωB97M-V missed three of our five marks. Its reaction enthalpies are off by 7 kJ/mol on average (8%) in 27 cases with no transition metal, which passed, and by 20 (24%) in 14 with one, which missed. Its 16 rates of abstraction are off threefold on average, which passed. Its 12 other rates are off twentyfold, and their changes between like cases by 106%, which missed. The worst are its only two of transition metals: Ti(NMe2)4 with NH3 is ten million times too slow, for no known reason, and Fe(CO)4 with H2, which changes spin, 20,000 times too fast. Its 20 activation energies are off by 7 kJ/mol (42%), which missed. In that order CCSD(T), which lacks that Ti case, is off by 6%, 16%, elevenfold, eightfold and 21%. Four more cases have no calculated rate. Nearly all the rates are of silanes and germanes, and none is of Mo, W, Ru, Rh or Ir, nor of an exchange between centres, a silylation, an addition to an oxo or a transfer of O."], "members": [{"member": "WH2(O)F2 + AlH3 → WH3(O)F + AlH2F", "note": "Its own record has doubts.", "ωB97M-V": -97.4, "PW6B95-D3(BJ)": -95.6, "PBE0-D3(BJ)": -95.1, "r²SCAN-D4": -86.7}, {"member": "WH2(O)F2 + BH3 → WH3(O)F + BH2F", "note": "Its own record has doubts.", "ωB97M-V": -59.3, "PW6B95-D3(BJ)": -61.0, "PBE0-D3(BJ)": -61.4, "r²SCAN-D4": -47.8}, {"member": "WH2(O)F2 + H2 → WH3(O)F + HF", "ωB97M-V": 79.2, "PW6B95-D3(BJ)": 82.4, "PBE0-D3(BJ)": 74.0, "r²SCAN-D4": 98.2}, {"member": "WH2(O)F2 + SiH4 → WH3(O)F + SiH3F", "ωB97M-V": -33.5, "PW6B95-D3(BJ)": -30.6, "PBE0-D3(BJ)": -29.7, "r²SCAN-D4": -19.6}], "agreement": {"margin": 4.0, "all methods": {"on_each_member's_sign": {"agree": 4, "disagree": 0}, "on_each_pair's_order": {"agree": 6, "disagree": 0}}, "PW6B95-D3(BJ) against ωB97M-V": {"on_each_member's_sign": {"agree": 4, "disagree": 0}, "on_each_pair's_order": {"agree": 6, "disagree": 0}, "mean_difference": 1.55, "mean_absolute_difference_as_percent_of_the_mean_size": 3.6, "mean_absolute_difference_in_changes_between_members_as_percent_of_their_mean_size": 2.8}, "PBE0-D3(BJ) against ωB97M-V": {"on_each_member's_sign": {"agree": 4, "disagree": 0}, "on_each_pair's_order": {"agree": 6, "disagree": 0}, "mean_difference": -0.3, "mean_absolute_difference_as_percent_of_the_mean_size": 5.0, "mean_absolute_difference_in_changes_between_members_as_percent_of_their_mean_size": 5.7}, "r²SCAN-D4 against ωB97M-V": {"on_each_member's_sign": {"agree": 4, "disagree": 0}, "on_each_pair's_order": {"agree": 6, "disagree": 0}, "mean_difference": 13.8, "mean_absolute_difference_as_percent_of_the_mean_size": 20.5, "mean_absolute_difference_in_changes_between_members_as_percent_of_their_mean_size": 4.9}}}, {"quantity": "the enthalpy of the fastest path's highest saddle over the free reactants at 298 K, in kJ/mol", "methods_and_checks": ["Single points in def2-TZVPD in PySCF, on ωB97X-D3(BJ) structures (or in a few cases ωB97X-V's) that the learned potential OrbMol-v2 proposed, with harmonic thermal terms. Each is one reaction of free molecules in the gas, which was listed by rule, and the pair may react faster in another way. Against measurements on small molecules, ωB97M-V missed three of our five marks. Its reaction enthalpies are off by 7 kJ/mol on average (8%) in 27 cases with no transition metal, which passed, and by 20 (24%) in 14 with one, which missed. Its 16 rates of abstraction are off threefold on average, which passed. Its 12 other rates are off twentyfold, and their changes between like cases by 106%, which missed. The worst are its only two of transition metals: Ti(NMe2)4 with NH3 is ten million times too slow, for no known reason, and Fe(CO)4 with H2, which changes spin, 20,000 times too fast. Its 20 activation energies are off by 7 kJ/mol (42%), which missed. In that order CCSD(T), which lacks that Ti case, is off by 6%, 16%, elevenfold, eightfold and 21%. Four more cases have no calculated rate. Nearly all the rates are of silanes and germanes, and none is of Mo, W, Ru, Rh or Ir, nor of an exchange between centres, a silylation, an addition to an oxo or a transfer of O."], "members": [{"member": "WH2(O)F2 + BH3 → WH3(O)F + BH2F", "note": "Its own record has doubts.", "ωB97M-V": -88.5, "PW6B95-D3(BJ)": -99.8, "PBE0-D3(BJ)": -102.1, "r²SCAN-D4": -99.6}, {"member": "WH2(O)F2 + H2 → WH3(O)F + HF", "ωB97M-V": 112.0, "PW6B95-D3(BJ)": 112.0, "PBE0-D3(BJ)": 98.7, "r²SCAN-D4": 103.7}, {"member": "WH2(O)F2 + SiH4 → WH3(O)F + SiH3F", "ωB97M-V": 38.8, "PW6B95-D3(BJ)": 32.6, "PBE0-D3(BJ)": 32.6, "r²SCAN-D4": 35.6}], "agreement": {"margin": 4.0, "all methods": {"on_each_member's_sign": {"agree": 3, "disagree": 0}, "on_each_pair's_order": {"agree": 3, "disagree": 0}}, "PW6B95-D3(BJ) against ωB97M-V": {"on_each_member's_sign": {"agree": 3, "disagree": 0}, "on_each_pair's_order": {"agree": 3, "disagree": 0}, "mean_difference": -5.83, "mean_absolute_difference_as_percent_of_the_mean_size": 7.3, "mean_absolute_difference_in_changes_between_members_as_percent_of_their_mean_size": 5.6}, "PBE0-D3(BJ) against ωB97M-V": {"on_each_member's_sign": {"agree": 3, "disagree": 0}, "on_each_pair's_order": {"agree": 3, "disagree": 0}, "mean_difference": -11.0, "mean_absolute_difference_as_percent_of_the_mean_size": 13.8, "mean_absolute_difference_in_changes_between_members_as_percent_of_their_mean_size": 3.7}, "r²SCAN-D4 against ωB97M-V": {"on_each_member's_sign": {"agree": 3, "disagree": 0}, "on_each_pair's_order": {"agree": 3, "disagree": 0}, "mean_difference": -7.53, "mean_absolute_difference_as_percent_of_the_mean_size": 9.4, "mean_absolute_difference_in_changes_between_members_as_percent_of_their_mean_size": 3.9}}}]}